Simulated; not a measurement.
{"formula": "Zr6IrIn2", "space_group": "P-62m", "property": "Bader charges", "method": {"name": "r²SCAN, with Bader's analysis of the density", "program": "our DFT code", "known_error": "In our tests on over 100 crystals, our DFT code's and VASP's mean charges of an element differed by 0.01 e in the median, and by about 0.3 e at most, in perchlorates, where our DFT code's match a calculation with all the electrons."}, "notes": ["Sites are numbered by element in the order of the structure's list, and are given only where an element's atoms differ by 0.05 e or more.", "A Bader charge is not an oxidation state: in a salt it's usually smaller, and in an alloy it also counts how the atoms share the space.", "Our own script averages the atoms' charges, and gives any maximum of the density on a bond between two like atoms of a non-metal or metalloid to those atoms.", "Electrons between the atoms, as in an electride, count as an atom's unless the density has a maximum there.", "The values leave out spin–orbit coupling."], "caution": "The crystal's structure or ground state is in some doubt; see the notes after the results.", "structure": {"cell": {"a": 8.176, "c": 3.446}, "sites": [["Zr", "3f", 0.3927, 0, 0], ["Zr", "3g", 0.7486, 0, 0.5], ["Ir", "1a", 0, 0, 0], ["In", "2d", "1/3", "2/3", 0.5]], "relaxed_in": "r²SCAN", "starting_structure": "a guess, made by putting other elements into a known structure and scaling its cell"}, "values": {"mean_charges_e": {"Zr": 1.0, "Ir": -2.75, "In": -1.63}, "charges_of_unlike_sites_e": {"Zr1": 0.92, "Zr2": 1.08}, "mean_basin_volumes_Å3": {"Zr": 18.6, "Ir": 28.6, "In": 29.6}}, "ground_state": {"method": "r²SCAN", "program": "our DFT code", "energy_above_hull_meV_per_atom": 15, "magnetic_order": "ferromagnetic", "kind_of_order_is_decided_in_this_method": false}, "notes_on_the_results": {"notes": ["The remaining notes are on the crystal's structure and ground state.", "The magnetic order is undecided, since the lowest states are too close to rank with confidence. DFT often gives a metal weak moments that the real one lacks, so this one's may not be real."]}, "run_times": {"this_property": ["Our DFT code, r²SCAN single point with Bader charges (9 atoms, 504 k-points, spin-polarised): 2.1 min on 4 vCPUs (AMD EPYC)."]}}